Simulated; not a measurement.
{"series": "The slip by 1/6[1 1 -2] on (1 1 1) in fcc Rh, by normal strain", "what_changes": "the normal strain", "about": "These values are gathered from the members' own records, and the series may have further members that aren't given here. A pair of members is compared in the methods that have both. The methods disagree on it if two put it in opposite orders, each by more than any stated margin, and it's otherwise too close to tell if one is within that margin. Signs are counted likewise. A percentage is null where the mean size is within the margin. Agreement between methods doesn't show that they're right.", "quantities": [{"quantity": "the highest energy on the straight path, in mJ/m²", "methods_and_checks": [{"for": ["−3% of normal strain", "+3% of normal strain"], "about": "r²SCAN relaxed a member in the DFT code, with plane waves and PAW, and any other functional is a single point on that structure, scaled to its own volume but for HSE06 and TASK. The strain lies along the normal, with the plane's lattice held. Every functional's energy is at r²SCAN's constant normal stress, and counts the work done against that, which is most of the strain's effect, so their agreement on it says little. The energy of slip hasn't been checked against measurements. The effect of strain or of carriers hasn't been checked against measurements."}, {"for": ["none"], "about": "r²SCAN relaxed a member in the DFT code, with plane waves and PAW, and any other functional is a single point on that structure, scaled to its own volume but for HSE06 and TASK. The energy of slip hasn't been checked against measurements."}], "members": [{"member": "−3% of normal strain", "r2SCAN": 597.0, "PBEsol": 629.0, "RPBE": 537.0, "LDA": 656.0}, {"member": "none", "r2SCAN": 496.0, "PBEsol": 526.0, "RPBE": 436.0, "LDA": 551.0}, {"member": "+3% of normal strain", "r2SCAN": 400.0, "PBEsol": 431.0, "RPBE": 336.0, "LDA": 457.0}], "agreement": {"margin": 5.0, "all methods": {"on_each_member's_sign": {"agree": 3, "disagree": 0}, "on_each_pair's_order": {"agree": 3, "disagree": 0}}, "PBEsol against r2SCAN": {"on_each_member's_sign": {"agree": 3, "disagree": 0}, "on_each_pair's_order": {"agree": 3, "disagree": 0}, "mean_difference": 31.0, "mean_absolute_difference_as_percent_of_the_mean_size": 6.2, "mean_absolute_difference_in_changes_between_members_as_percent_of_their_mean_size": 1.0}, "RPBE against r2SCAN": {"on_each_member's_sign": {"agree": 3, "disagree": 0}, "on_each_pair's_order": {"agree": 3, "disagree": 0}, "mean_difference": -61.3, "mean_absolute_difference_as_percent_of_the_mean_size": 12.3, "mean_absolute_difference_in_changes_between_members_as_percent_of_their_mean_size": 2.0}, "LDA against r2SCAN": {"on_each_member's_sign": {"agree": 3, "disagree": 0}, "on_each_pair's_order": {"agree": 3, "disagree": 0}, "mean_difference": 57.0, "mean_absolute_difference_as_percent_of_the_mean_size": 11.5, "mean_absolute_difference_in_changes_between_members_as_percent_of_their_mean_size": 2.0}}}]}